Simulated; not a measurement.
{"formula": "KScTe2O8", "space_group": "C2/c", "property": "Bader charges", "method": {"name": "r²SCAN, with Bader's analysis of the density", "program": "our DFT code", "known_error": "In our tests on over 100 crystals, our DFT code's and VASP's mean charges of an element differed by 0.01 e in the median, and by about 0.3 e at most, in perchlorates, where our DFT code's match a calculation with all the electrons."}, "notes": ["A Bader charge is not an oxidation state: in a salt it's usually smaller, and in an alloy it also counts how the atoms share the space.", "Our own script averages the atoms' charges, and gives any maximum of the density on a bond between two like atoms of a non-metal or metalloid to those atoms.", "The values leave out spin–orbit coupling.", "The remaining notes are on the crystal's structure and ground state.", "The gap in r²SCAN is typically 20 to 30% too narrow, by our tests."], "values": {"mean_charges_e": {"K": 0.87, "Sc": 2.18, "Te": 3.43, "O": -1.24}, "mean_basin_volumes_Å3": {"K": 16.9, "Sc": 8.8, "Te": 8.7, "O": 13.1}}, "structure": {"cell": {"a": 10.503, "b": 10.257, "c": 7.162, "beta": 129.99}, "sites": [["K", "4e", 0, 0.2009, 0.25], ["Sc", "4e", 0, 0.7923, 0.25], ["Te", "8f", 0.1959, 0.4907, 0.702], ["O", "8f", 0.018, 0.3864, 0.9595], ["O", "8f", 0.121, 0.0916, 0.6805], ["O", "8f", 0.1873, 0.4227, 0.4378], ["O", "8f", 0.2071, 0.1615, 0.1209]], "relaxed_in": "r²SCAN", "starting_structure": "a guess, made by putting other elements into another crystal's structure, and relaxing or resizing it with learned potentials"}, "ground_state": {"method": "r²SCAN", "program": "our DFT code", "energy_above_hull_meV_per_atom": 0, "magnetic_order": "none"}, "run_times": {"this_property": ["Our DFT code, r²SCAN single point with Bader charges (24 atoms, 144 k-points): 24 s on 16 vCPUs (Intel Xeon)."]}}